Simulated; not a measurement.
{"film": "amorphous Ga–Zn oxide (Ga:Zn = 2:1)", "defect": "one H in an oxygen vacancy", "series": "Single H atoms in oxygen vacancies in amorphous Ga–Zn oxide (Ga:Zn = 2:1), from site to site", "method": "Plane-wave PAW DFT in our DFT code, at the one k-point (¼, ¼, ¼) and at the film's own fixed lattice. r²SCAN found the structures, with the middle of a smooth cutoff at 330 eV in the searches and then at 540 eV. HSE06, DD-PBE0 and HISS are single points at those structures, at 510 eV. DD-PBE0 has 1/ε∞ = 0.313 of exact exchange, by the film's calculated ε∞, and HISS is a double range-separated hybrid. An even number of electrons was relaxed without spin, and then tested for a lower magnetic state in r²SCAN, but in the hybrids only at saddles with a narrow gap. \"HSE06, relaxed\" is no single point, but has each structure converged again in HSE06. At each charge DFT relaxed starting structures about the site, and for a full shell that stayed there a learned potential proposed more. The lowest form at the site was taken, which needn't be the lowest in the cell. Where hops were searched, it then settled, step by step, into any lower minimum that it reaches with its electrons kept, either over less than 0.2 eV or, if that minimum is no hop away, by a way no higher than its lowest hop. Values are for the settled form unless they say otherwise. Only forms with the H on metal were searched, and a hydroxyl beside trapped electrons may lie lower. Further electrons count as the defect's if a metal within 4.2 Å of the H has a good share of them, so their trap may be a new bond beside it. Some starts at −1 moved metals or an O by 1 to 3 Å to make room for one, and how fast such a form arises is unknown. The learned potential followed up only the first round of those starts, and only where that gave a new or lower form. A hop moves an O or H by over 1.5 Å to another site, or changes what an H is bonded to. It keeps any trapped electrons at every minimum and saddle on its way, and in r²SCAN has a barrier back of at least 0.15 eV. Its barrier is r²SCAN's highest saddle over the start, with no zero-point energy or correction for images. Where it has several, those within 0.1 eV of that one were tested too, and some lower ones, as where its prefactor is large. Its rate adds the waiting time over any of them that lengthens the wait by a quarter or more in some method. An untested one may still be the slowest. A rate is along that one way, and counts no time in any minimum but the start. A hop's end may fall further. A single hop may be undone, so these aren't the activation energies of diffusion. Climbing-image nudged elastic bands (NEBs) ran towards the likeliest neighbouring minima. A saddle was sought at each hump, and any that converged was relaxed down both sides, until saddles, or NEBs with no hump, joined the two ends, or a few rounds had run. The lowest hops found are given, with each sort of end in turn. Rates are from harmonic transition-state theory with quantum modes and no thermal expansion, times Skodje and Truhlar's tunnelling factor for a parabolic barrier. A prefactor is one saddle's rate divided by exp(−barrier/kT), so it includes the zero-point energy, which the barrier leaves out. Every method's rate has r²SCAN's prefactor, in which any other mode within 15 cm⁻¹ of zero counts as 15. The modes are the whole cell's, at the lower cutoff. Structures and charges are r²SCAN's. In, Ga and Zn count as bonded to O within 2.65, 2.35 and 2.5 Å, and to H within 2.45, 2.2 and 2.25. A bond to O is broken or made if it passes that by 0.15 Å on both sides. Coordinates are in Å from the O, the vacant site, the H or the middle of two H.", "film's_making": "The film is modelled by 8 cubic, periodic and stoichiometric cells of 168 atoms, with no surface and no hydrogen of their own. A learned potential cooled each from a melt, at 10 K/ps from 1,900 to 700 K, at no pressure. r²SCAN relaxed the cells to zero pressure, though a cube keeps a shear stress of about 1 GPa, and aged them: it put a vacancy (neutral, and +2) or a proton at each O, or a hydride beside each metal atom, relaxed, undid that and relaxed again, and kept any form that was over 0.04 eV lower with no O–O or metal–metal bond. A wider search can still find lower ones. A sputtered or ALD film isn't made so, and its structure may differ.", "known_errors": "At 34 sites r²SCAN's search was repeated with twice the effort and another seed. Of their 50 lowest barriers, 37 stayed within 0.05 eV. The rest moved by a median of 24%, and three several-fold, mostly as the defect began in another form. At the full cutoff and with opposite finite differences, 12 hops' r²SCAN prefactors moved by 0.08 of a decade (root mean square; 20%), but the harmonic approximation itself wasn't tested. Converged again in cells eight times as large, in r²SCAN at the lower cutoff, 61 barriers moved by 0.10 eV (root mean square; 12% of their mean), and most where the defect rearranges the film widely. Nine more had saddles whose filled level lay over r²SCAN's conduction edge or within 0.3 eV of it, and at least four of those ionised. Even with their electrons kept at the defect, the nine fell by 25% on average (17% in HSE06 at those structures), and two by over 75%. At the same structures, 31 r²SCAN barriers differed in VASP by 0.05 eV (root mean square; 6%). Against the RPA at the same structures, 36 barriers of defects with H were on average 12% lower in r²SCAN, and 7 to 8% in HSE06 and DD-PBE0, while HISS's scattered by 12%. For 24 of bare vacancies, the root mean square difference was 5% in HSE06 and DD-PBE0, 10% in r²SCAN and 14% in HISS.", "lab_check": "We found no measured barrier or rate that is known to be this defect's, so these values are unchecked. Models of films' anneals and transistors' drift that were built on like calculations have missed their tests against measurements.", "cell": {"atoms": "Ga48 Zn24 O96", "side_Å": 12.8, "film's_density_g/cm³": 5.08}, "site": "cell 4, site 160 (Ga2Zn), an O that was chosen at random, apart from its cell's others", "charges": [{"charge": "+1", "start": {"vacant_O_site_in_the_perfect_film": {"its_metals_(and_how_many_O_each_has)": "Ga at 1.82 Å (4 O), Ga at 1.84 Å (4 O), Zn at 2.05 Å (4 O)", "Bader_charge_e": -1.32, "electron's_potential_energy_over_the_mean_at_O_eV": 0.19}, "hydrogen_is": "H on metal", "hydrogen": [{"nearest_O_Å": 2.639, "its_metals": "Ga at 1.56 Å (3 O), Zn at 2.24 Å (3 O)", "Bader_charge_e": -0.41}]}, "search": "36 relaxations at neighbouring places, 29 NEBs and 30 saddles", "hops": [{"hop": "H moves among the metals", "saddles_on_the_way": 2, "at_the_highest": "a rearrangement on the way", "H_moves_Å": [2.51], "film's_change": {"furthest_move": "O by 1.59 Å", "move_over_0.5_Å": "2 O, 2 Ga and 2 Zn", "bonds_broken": "1 Ga–O and 1 Zn–O", "bonds_made": "2 Ga–O and 2 Zn–O"}, "saddle": {"its_unstable_mode_moves_most": "H", "hydrogen": [{"nearest_O_Å": 2.547, "its_metals": "Ga at 1.60 Å (3 O)", "Bader_charge_e": -0.43}], "atoms_within_3.5_Å_of_the_moving_H_xyz": "H 0.00 0.00 0.00; Ga 1.24 0.98 0.22; Zn -1.03 0.95 1.77; O 1.47 0.55 2.01; O -0.42 1.53 -2.11; O -2.36 1.23 0.40; Ga -2.08 1.12 -1.42; O 0.78 2.77 0.14; O 2.92 0.63 -0.41; O 0.77 -2.47 1.79; O -1.81 -2.61 0.49; Ga 1.22 -3.19 0.22; Ga 0.30 0.42 -3.41; Zn -2.30 -2.21 -1.32; Ga 1.81 -1.18 2.70; O -2.80 -0.50 -1.98", "imaginary_wavenumber_cm⁻¹": 160}, "end": {"hydrogen_is": "H on metal", "hydrogen": [{"nearest_O_Å": 2.641, "its_metals": "Ga at 1.67 Å (3 O), Zn at 1.74 Å (3 O)", "Bader_charge_e": -0.44}]}, "end_over_the_start_eV": {"r²SCAN": 0.74, "HSE06": 0.9, "DD-PBE0": 1.02, "HISS": 1.29, "HSE06, relaxed": 0.9}, "barrier_eV": {"r²SCAN": 1.04, "HSE06": 1.16, "DD-PBE0": 1.24, "HISS": 1.45, "HSE06, relaxed": 1.16}, "barrier's_range_across_methods": {"eV": 0.41, "percent_of_their_mean": 34}, "zero-point_change_eV": -0.08, "rates": {"100 °C": {"prefactor_THz": 9.7, "log10_of_the_rate_per_second": {"r²SCAN": -1.0, "HSE06": -2.7, "DD-PBE0": -3.7, "HISS": -6.6, "HSE06, relaxed": -2.7}, "range_in_decades": 5.6, "H's_rate_over_D's": 1.2}, "250 °C": {"prefactor_THz": 6.0, "log10_of_the_rate_per_second": {"r²SCAN": 2.8, "HSE06": 1.6, "DD-PBE0": 0.9, "HISS": -1.2, "HSE06, relaxed": 1.6}, "range_in_decades": 4.0, "H's_rate_over_D's": 1.1}, "400 °C": {"prefactor_THz": 4.9, "log10_of_the_rate_per_second": {"r²SCAN": 4.9, "HSE06": 4.0, "DD-PBE0": 3.4, "HISS": 1.8, "HSE06, relaxed": 4.0}, "range_in_decades": 3.1, "H's_rate_over_D's": 1.1}}}, {"hop": "H moves among the metals", "saddles_on_the_way": 1, "at_the_highest": "a rearrangement on the way", "H_moves_Å": [2.25], "film's_change": {"furthest_move": "Ga by 1.70 Å", "move_over_0.5_Å": "2 Ga, 5 O and 1 Zn", "bonds_broken": "1 Ga–O", "bonds_made": "2 Ga–O and 3 Zn–O"}, "saddle": {"its_unstable_mode_moves_most": "Ga", "hydrogen": [{"nearest_O_Å": 2.741, "its_metals": "Ga at 1.57 Å (3 O)", "Bader_charge_e": -0.43}], "atoms_within_3.5_Å_of_the_moving_H_xyz": "H 0.00 0.00 0.00; Ga -1.18 -0.79 -0.68; Ga 0.79 -0.32 2.55; O 2.13 0.45 1.67; O -0.25 -1.69 2.16; O -1.32 1.99 -1.35; O -1.08 -0.54 -2.55; O -0.82 -2.65 -0.52; O 1.96 -2.09 0.21; O -2.81 -0.66 0.13; Zn 2.86 -0.48 -0.08; Ga 0.38 -2.77 0.84; Ga -0.87 1.28 -2.94; O 1.54 2.87 -0.79; Zn -3.04 0.89 1.18", "imaginary_wavenumber_cm⁻¹": 26}, "end": {"hydrogen_is": "H on metal", "hydrogen": [{"nearest_O_Å": 2.766, "its_metals": "Ga at 1.57 Å (3 O)", "Bader_charge_e": -0.41}]}, "end_over_the_start_eV": {"r²SCAN": 1.05, "HSE06": 1.17, "DD-PBE0": 1.27, "HISS": 1.54, "HSE06, relaxed": 1.18}, "barrier_eV": {"r²SCAN": 1.33, "HSE06": 1.4, "DD-PBE0": 1.46, "HISS": 1.62}, "barrier's_range_across_methods": {"eV": 0.29, "percent_of_their_mean": 20}, "zero-point_change_eV": -0.05, "rates": {"100 °C": {"prefactor_THz": 8.6, "log10_of_the_rate_per_second": {"r²SCAN": -5.0, "HSE06": -6.0, "DD-PBE0": -6.8, "HISS": -8.9}, "range_in_decades": 3.9, "H's_rate_over_D's": 1.0}, "250 °C": {"prefactor_THz": 7.0, "log10_of_the_rate_per_second": {"r²SCAN": 0.1, "HSE06": -0.6, "DD-PBE0": -1.2, "HISS": -2.7}, "range_in_decades": 2.8, "H's_rate_over_D's": 1.0}, "400 °C": {"prefactor_THz": 6.4, "log10_of_the_rate_per_second": {"r²SCAN": 2.9, "HSE06": 2.3, "DD-PBE0": 1.9, "HISS": 0.7}, "range_in_decades": 2.2, "H's_rate_over_D's": 1.0}}, "notes": ["At the saddle, a run in relaxed HSE06 failed."]}, {"hop": "from H on metal to a hydroxyl", "saddles_on_the_way": 1, "H_moves_Å": [2.59], "film's_change": {"furthest_move": "Ga by 0.96 Å", "move_over_0.5_Å": "1 Ga and 1 Zn", "bonds_broken": "1 Ga–O and 1 Zn–O", "bonds_made": "1 Ga–O and 1 Zn–O"}, "saddle": {"its_unstable_mode_moves_most": "H", "hydrogen": [{"nearest_O_Å": 1.477, "its_metals": "Ga at 1.64 Å (3 O)", "Bader_charge_e": 0.03}], "atoms_within_3.5_Å_of_the_moving_H_xyz": "H 0.00 0.00 0.00; O 1.44 -0.28 -0.20; Ga -1.31 -0.64 0.77; O -0.90 -0.61 2.60; Zn 1.84 -1.52 -1.60; O -1.43 -2.48 0.39; O 1.30 2.65 0.29; Ga 2.72 -0.78 0.94; O 0.63 1.55 -2.48; Ga -0.42 3.13 0.59; Ga 0.04 0.86 3.11; O 1.80 0.65 2.66; O -0.79 2.31 2.20; Ga -1.20 2.00 -2.43; O -1.74 2.80 -0.81", "imaginary_wavenumber_cm⁻¹": 962}, "end": {"hydrogen_is": "a hydroxyl", "hydrogen": [{"nearest_O_Å": 0.971, "next_O_Å": 2.1, "between_those_O_Å": 3.0, "nearest_O's_metals": "Ga at 1.85 Å (4 O), Zn at 2.04 Å (4 O)", "Bader_charge_e": 0.61}], "trapped_electrons": {"of_the_highest_filled_level": "Ga with 3 O has 31% (and gains 0.91 e), Zn with 3 O has 15% (and gains 0.27 e)", "closest_of_those_metals": "Ga–Zn at 2.42 Å, against 3.20 in the perfect film"}}, "end_over_the_start_eV": {"r²SCAN": 0.56, "HSE06": 0.58, "DD-PBE0": 0.61, "HISS": 0.68, "HSE06, relaxed": 0.57}, "barrier_eV": {"r²SCAN": 1.54, "HSE06": 1.65, "DD-PBE0": 1.74, "HISS": 1.88, "HSE06, relaxed": 1.66}, "barrier's_range_across_methods": {"eV": 0.34, "percent_of_their_mean": 20}, "zero-point_change_eV": -0.07, "rates": {"100 °C": {"prefactor_THz": 140.0, "log10_of_the_rate_per_second": {"r²SCAN": -6.6, "HSE06": -8.2, "DD-PBE0": -9.4, "HISS": -11.3, "HSE06, relaxed": -8.3}, "range_in_decades": 4.6, "H's_rate_over_D's": 2.6}, "250 °C": {"prefactor_THz": 68.0, "log10_of_the_rate_per_second": {"r²SCAN": -1.0, "HSE06": -2.1, "DD-PBE0": -2.9, "HISS": -4.3, "HSE06, relaxed": -2.1}, "range_in_decades": 3.3, "H's_rate_over_D's": 2.0}, "400 °C": {"prefactor_THz": 50.0, "log10_of_the_rate_per_second": {"r²SCAN": 2.2, "HSE06": 1.3, "DD-PBE0": 0.7, "HISS": -0.4, "HSE06, relaxed": 1.3}, "range_in_decades": 2.6, "H's_rate_over_D's": 1.7}}}]}], "note_on_the_runs": "A run of rough relaxations has up to four, with the time of all and the steps of the longest.", "run_times": ["rough r²SCAN relaxations of a search, in our DFT code, 9 runs (168 atoms): 512 to 2,415 s each on 4 vCPUs (AMD EPYC, Intel Xeon).", "rough r²SCAN bands, with their saddles and descents, in our DFT code, 27 runs (168 atoms): 138 to 6,050 s each on 4 vCPUs (AMD EPYC, Intel Xeon).", "rough r²SCAN bands, with their saddles and descents, in our DFT code, 2 runs (168 atoms): 480 to 645 s each on 8 vCPUs (AMD EPYC).", "r²SCAN saddle search and single point, in our DFT code, 3 runs (168 atoms): 200 to 617 s each on 8 vCPUs (AMD EPYC).", "single points in HSE06, DD-PBE0, HISS, with the search for lower states, in our DFT code, 6 runs (168 atoms): 40 to 69 s each on one H100.", "HSE06 saddle search and single point, in our DFT code, 2 runs (168 atoms): 29 s each on one H100.", "r²SCAN relaxation and single point, in our DFT code, 3 runs (168 atoms): 176 to 651 s each on 8 vCPUs (AMD EPYC, Intel Xeon).", "HSE06 relaxation and single point, in our DFT code, 3 runs (168 atoms): 21 to 29 s each on one H100.", "the whole cell's rough r²SCAN force constants, by finite differences, in our DFT code, 4 runs (168 atoms): 159 to 187 s each on one H100."]}